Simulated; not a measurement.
{"material": "amorphous Si₁₈Ge₁₄Se₆₈", "family": "chalcogenide glasses", "design": {"Ge": 14, "As": 0, "Sb": 0, "Si": 18, "Ga": 0, "chalcogens": {"Se": 100}}, "nominal_atomic_percent": {"Si": 18, "Ge": 14, "Se": 68.0}, "method": "One small cell of this glass, which a learned potential quenched from the melt. r²SCAN-D3 in the DFT code relaxed the atoms without spin, in a cell whose volume the potential had set, and HSE06 was run on the result. A gap lies between a cell's highest filled and lowest empty levels at Γ. The gap without tail states leaves about four orbitals per hundred atoms out of each band. The formation energy is from the elements' crystals, with no correction. The quench is many orders of magnitude faster than any real melt's, and the glass has no hydrogen or pores, so a deposited film may be denser or lighter. This composition may crystallise or unmix when it is really melted. In tests r²SCAN-D3 lowered the potential's resting cells by 20 to 75 meV/atom, so the potential's structures are approximate.", "check_against_measurements": "None of these values has been checked against measurements.", "atoms_in_the_cell": {"Ge": 11, "Se": 55, "Si": 15}, "shows_crystalline_order": false, "formation_energy_ev_per_atom": -0.302, "r2scan_gap_ev": 0.96, "r2scan_gap_without_tail_states_ev": 1.841, "hse06_gap_ev": 1.419, "hse06_gap_without_tail_states_ev": 2.454, "relaxation": {"converged": true, "steps": 8, "energy_change_ev": -1.062, "largest_force_left_ev_per_angstrom": 0.066}, "structure_from_the_learned_potential": {"cubic_cell_side_angstrom": 13.986, "positions_angstrom": {"Ge": [[8.741, 6.165, 13.397], [12.501, 2.369, 8.988], [3.058, 6.936, 3.163], [5.75, 6.026, 1.848], [0.316, 7.459, 4.514], [2.864, 10.772, 12.634], [10.339, 3.095, 12.769], [5.46, 12.207, 11.599], [9.26, 2.91, 7.414], [0.057, 13.311, 9.183], [0.565, 10.427, 7.178]], "Se": [[7.096, 4.101, 2.267], [0.324, 0.759, 1.258], [11.381, 10.474, 5.19], [13.126, 6.035, 11.989], [10.144, 7.364, 7.172], [12.416, 0.941, 4.726], [1.681, 13.058, 2.212], [0.281, 12.1, 5.522], [5.294, 7.404, 3.743], [6.945, 8.698, 8.644], [6.989, 1.415, 4.846], [4.066, 13.143, 4.989], [2.911, 10.459, 7.134], [10.57, 5.789, 0.919], [7.705, 9.343, 5.184], [2.524, 8.509, 13.262], [9.479, 11.068, 8.162], [12.858, 4.645, 6.375], [9.716, 3.505, 5.078], [9.86, 7.825, 12.094], [7.532, 11.049, 11.408], [12.804, 8.673, 0.525], [4.894, 1.713, 8.001], [1.8, 2.113, 4.448], [9.929, 0.837, 11.761], [12.811, 3.784, 2.807], [2.059, 0.068, 8.086], [8.699, 0.643, 8.075], [3.492, 5.628, 1.226], [4.52, 1.471, 2.018], [12.06, 7.088, 3.836], [7.317, 4.258, 7.612], [5.951, 12.245, 8.03], [13.596, 8.139, 10.938], [10.649, 3.839, 9.107], [9.788, 2.24, 1.05], [8.158, 4.213, 12.255], [13.532, 2.504, 11.145], [11.247, 12.832, 0.794], [4.59, 3.949, 5.076], [1.648, 8.869, 3.178], [11.998, 0.156, 8.324], [7.768, 13.082, 0.422], [13.706, 10.949, 9.308], [0.229, 0.256, 11.403], [0.26, 3.193, 7.578], [13.747, 8.138, 6.84], [9.35, 9.82, 1.96], [6.088, 0.467, 11.077], [4.522, 12.003, 13.782], [8.957, 12.724, 3.919], [1.778, 5.628, 4.674], [3.705, 11.093, 10.452], [0.595, 11.406, 12.816], [6.852, 7.369, 0.219]], "Si": [[11.936, 3.189, 4.847], [5.715, 2.753, 3.505], [9.683, 0.292, 13.927], [7.429, 10.875, 9.154], [2.344, 12.547, 6.379], [8.68, 9.129, 7.244], [9.326, 12.087, 1.754], [3.007, 0.473, 3.444], [0.355, 9.13, 12.878], [6.541, 0.339, 8.824], [11.617, 7.092, 13.335], [11.643, 8.283, 5.718], [13.88, 1.826, 3.224], [9.353, 10.489, 4.134], [6.057, 2.817, 6.396]]}}, "structure_relaxed_by_dft": {"cubic_cell_side_angstrom": 13.986, "positions_angstrom": {"Ge": [[8.568, 6.147, 13.185], [12.596, 2.296, 9.141], [3.025, 6.861, 3.107], [5.663, 6.024, 1.664], [0.283, 7.386, 4.417], [2.915, 10.706, 12.618], [10.391, 3.158, 12.548], [5.454, 12.291, 11.654], [9.243, 3.03, 7.547], [0.121, 13.175, 9.113], [0.612, 10.391, 7.042]], "Se": [[7.066, 4.168, 2.117], [0.311, 0.942, 1.329], [11.34, 10.462, 5.32], [12.91, 5.846, 11.958], [10.128, 7.4, 7.341], [12.405, 1.028, 4.869], [1.668, 13.196, 2.186], [0.35, 11.966, 5.303], [5.23, 7.57, 3.453], [6.897, 8.761, 8.716], [7.001, 1.569, 4.826], [4.104, 13.086, 4.872], [2.961, 10.319, 6.983], [10.319, 5.851, 0.834], [7.714, 9.482, 5.32], [2.671, 8.438, 13.327], [9.563, 11.029, 8.393], [12.933, 4.658, 6.514], [9.78, 3.639, 5.232], [9.754, 7.894, 12.006], [7.588, 11.241, 11.526], [12.817, 8.455, 0.514], [4.834, 1.803, 7.947], [1.813, 2.026, 4.611], [9.864, 0.854, 11.678], [12.881, 3.861, 2.895], [2.132, 13.878, 8.019], [8.525, 0.717, 7.891], [3.384, 5.38, 1.298], [4.542, 1.546, 2.042], [11.948, 6.997, 4.008], [7.337, 4.422, 7.602], [6.018, 12.274, 8.127], [13.638, 7.907, 10.991], [10.671, 3.714, 9.329], [10.154, 2.301, 0.929], [8.062, 4.167, 12.132], [0.065, 2.173, 11.025], [11.214, 12.681, 0.587], [4.652, 4.107, 5.076], [1.517, 8.741, 2.968], [12.051, 0.132, 8.391], [7.793, 13.319, 0.58], [13.602, 10.847, 9.118], [0.178, 13.841, 11.404], [0.309, 3.348, 7.872], [13.769, 8.124, 6.757], [9.215, 9.872, 2.021], [5.812, 0.598, 11.072], [4.476, 12.055, 13.815], [9.208, 12.798, 3.952], [1.788, 5.66, 4.778], [3.785, 11.104, 10.446], [0.579, 11.168, 12.837], [6.69, 7.372, 0.022]], "Si": [[11.979, 3.252, 4.923], [5.731, 2.883, 3.467], [9.774, 0.375, 13.853], [7.474, 10.914, 9.306], [2.397, 12.443, 6.243], [8.679, 9.197, 7.373], [9.352, 12.15, 1.731], [3.037, 0.546, 3.437], [0.428, 8.882, 12.929], [6.421, 0.44, 8.858], [11.46, 7.057, 13.272], [11.566, 8.288, 5.85], [13.889, 1.873, 3.352], [9.332, 10.564, 4.172], [6.077, 2.927, 6.406]]}}, "run_times": ["a learned potential's quench at 0.5 K/ps in LAMMPS, 4 melts to a run, 4 runs (400 atoms): 4,492 to 4,730 s each on 4 vCPUs (AMD EPYC, Intel Xeon).", "a learned potential's quench of 6 small cells in LAMMPS (79 atoms): 195 s on 4 vCPUs (AMD EPYC).", "r²SCAN-D3 relaxation, 6 runs (78 to 81 atoms): 136 to 505 s each on 16 vCPUs (AMD EPYC, Intel Xeon).", "r²SCAN-D3 single point, 6 runs (78 to 81 atoms): 13 to 20 s each on 16 vCPUs (Intel Xeon).", "HSE06 single point, 6 runs (78 to 81 atoms): 40 to 108 s each on 16 vCPUs (Intel Xeon)."]}